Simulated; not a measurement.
{"formula": "CrTi3Te8", "space_group": "R-3m", "property": "Bader charges", "method": {"name": "r²SCAN+rVV10, with Bader's analysis of the density", "program": "our DFT code", "known_error": "In our tests on over 100 crystals, our DFT code's and VASP's mean charges of an element differed by 0.01 e in the median, and by about 0.3 e at most, in perchlorates, where our DFT code's match a calculation with all the electrons."}, "notes": ["A Bader charge is not an oxidation state: in a salt it's usually smaller, and in an alloy it also counts how the atoms share the space.", "Our own script averages the atoms' charges, and gives any maximum of the density on a bond between two like atoms of a non-metal or metalloid to those atoms.", "Electrons between the atoms, as in an electride, count as an atom's unless the density has a maximum there.", "The values leave out spin–orbit coupling.", "The remaining notes are on the crystal's structure and ground state.", "r²SCAN+rVV10 can give a metal moments that are too large, or that the real one lacks, and can choose the wrong order."], "structure": {"cell": {"a": 7.509, "c": 20.596}, "sites": [["Cr", "3a", 0, 0, 0], ["Ti", "9e", 0.5, 0, 0], ["Te", "6c", 0, 0, 0.2501], ["Te", "18h", 0.1649, 0.8351, 0.0824]], "relaxed_in": "r²SCAN+rVV10", "starting_structure": "a guess, made by putting other elements into a known structure and scaling its cell"}, "values": {"mean_charges_e": {"Cr": 0.97, "Ti": 1.49, "Te": -0.68}, "mean_basin_volumes_Å3": {"Cr": 12.0, "Ti": 10.8, "Te": 36.3}}, "ground_state": {"method": "r²SCAN+rVV10", "program": "our DFT code", "energy_above_hull_meV_per_atom": 14, "magnetic_order": "antiferromagnetic"}, "notes_on_the_results": {"notes": ["The remaining notes are on the crystal's structure and ground state.", "The crystal's relaxation began in space group C2/m with 12 atoms in the primitive cell, and ended within 0.03 Å of the higher symmetry of space group R-3m."]}, "run_times": {"this_property": ["Our DFT code, r²SCAN+rVV10 single point with Bader charges (24 atoms, 144 k-points, spin-polarised): 2.8 min on 16 vCPUs (Intel Xeon)."]}}